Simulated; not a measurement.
{"material": "Cm InGa₃N₄(010) [wurtzite (11-20)] on P6₃mc AlN(10-10)", "family": "junctions of semiconductors and insulators", "design": {"substrate": "AlN", "film": "InGa3N4", "fit": 1}, "method": "One abrupt interface between two stoichiometric slabs in vacuum, at 0 K, with the film strained to the substrate. Indices are on the axes of each space group's standard setting. Each crystal was relaxed beforehand in r²SCAN+rVV10 in VASP. The learned potential PET-MAD ranked its faces and endings, and with D3 chose the arrangement, and but for magnetic metals and some other magnets set the film's thinning and inner displacements and each slab's far face, which DFT holds as they are. r²SCAN+rVV10 in our DFT code (PAW, 480 eV, dipole correction) relaxed up to 6 Å on each side of the interface, and the same atoms of each slab alone, for up to three pairs of endings. The values are those of the pair with the highest work of separation less the cost of its two cuts, which is the potential's less what the bare slabs gain in DFT. Band edges are those of the unstrained bulk crystals in HSE06, plus any spin–orbit shift from r²SCAN in VASP, lined up by the atoms' potentials in each slab's middle, and followed to the interface along any field there.", "check_against_measurements": {"summary": "The valence offsets were compared with published measurements on 103 pairs, whatever face was measured, and the conduction offsets on 40, many of them derived from measured gaps. They were 0.91 and 0.93 eV off (root mean square). Half of the valence offsets were within 0.38 eV, but 19 missed by over 1 eV, and the worst by 3.9 eV. Sorted afterwards, those with a face that is said to be made neutral by a partly filled plane, or with a warning of a field, did no better than predicting no change, and those with a gap of over 6 eV were about 1.2 eV off. The work and the dipole are unchecked. About a fifth of the library was added after this comparison: most of its magnets, ordered alloys and semimetals, every crystal of over 24 atoms, and those with Pr, Nd or a noble gas.", "properties": {"valence offset": {"bar": "missed, with a mean error in a change of 0.92 eV, against a bar of 0.35 and 1.76 for predicting no change", "least_change_taken_as_resolved": "0.95 eV"}, "conduction offset": {"bar": "missed, with a mean error in a change of 0.70 eV, against a bar of 0.35 and 1.42 for predicting no change", "least_change_taken_as_resolved": "0.95 eV"}}}, "known_limit": "Our DFT code often warns that a k-mesh, which is shifted off Γ, lacks the crystal's symmetry. For 107 bulk crystals with that warning, the HSE06 gaps were within 0.1 eV of VASP's. Its effect on the slabs is untested.", "warnings": ["InGa₃N₄ is a small ordered cell, which stands for a crystal whose mixed atoms are usually disordered. Its gap and band edges may differ from a random one's by a few tenths of an eV.", "Nothing tests how far the two crystals would react in time, or whether this interface could be grown. Other faces, endings or oxygen contents can give very different values."], "substrate": {"formula": "AlN", "space_group": "P6_3mc", "lattice_lengths_A": [3.102, 3.102, 4.972], "face": "(10-10)", "cells_in_the_ending": 1, "outer_planes_before_relaxing": "AlN, AlN at 0.9 Å, AlN at 2.7 Å", "on_the_relaxed_bare_face": "each element's outermost atom lies at a depth of 0.0 Å for N and 0.2 Å for Al", "hse06_gap_eV": 5.64, "r2scan_rvv10_gap_without_spin_orbit_coupling_eV": 4.88, "spin_orbit_coupling_included": false, "bare_ionisation_energy_eV": 6.85, "bare_electron_affinity_eV": 1.21}, "film": {"formula": "InGa3N4", "space_group": "Cm", "lattice_lengths_A": [12.058, 3.263, 5.677], "face": "(010)", "cells_in_the_ending": 1, "outer_planes_before_relaxing": "InGa₃N₄, InGa₃N₄ at 1.6 Å", "on_the_relaxed_bare_face": "each element's outermost atom lies at a depth of 0.0 Å for N, 0.1 Å for In and 0.4 Å for Ga", "note": "The lattice lengths are the unstrained crystal's, and the bare levels the strained film's.", "hse06_gap_eV": 2.19, "r2scan_rvv10_gap_without_spin_orbit_coupling_eV": 1.36, "spin_orbit_coupling_included": true, "bare_ionisation_energy_eV": 6.2, "bare_electron_affinity_eV": 4.01}, "fit": "1 cell of InGa₃N₄(010) on 4 of AlN(10-10), with [001] along [1-21-3], in 61.7 Å² and 224 atoms; the film is strained by +4.8% and −2.8% in the plane and −0.7% along its normal", "values": {"valence_offset_eV": 0.74, "conduction_offset_eV": -2.71, "work_of_separation_J_per_m2": 1.83, "shortest_distance_across_A": 1.92, "interface_dipole_eV": 0.09, "alignment": "straddling (type I), with the lower conduction edge in InGa₃N₄ and the higher valence edge in InGa₃N₄"}, "standard_errors": {}, "definitions": {"valence_offset_eV": "The film's valence edge less the substrate's.", "conduction_offset_eV": "The film's conduction edge less the substrate's.", "work_of_separation_J_per_m2": "The energy to part the interface into two relaxed slabs, with the film still strained.", "shortest_distance_across_A": "The shortest distance between an atom of the substrate and one of the film.", "interface_dipole_eV": "How far joining raises the film's levels against the substrate's, from where a common vacuum level puts them."}, "search": ["the learned potential PET-MAD, with D3's dispersion, relaxed 32 placings, and has a work of separation of 1.84 J/m² for this one", "AlN ends, before relaxing and in one cell of its face, in AlN, AlN at 0.9 Å, AlN at 2.7 Å", "InGa₃N₄ ends, before relaxing and in one cell of its face, in InGa₃N₄, InGa₃N₄ at 1.6 Å", "InGa₃N₄'s indices are on its ordered cell's axes, and its (010) is the (11-20) face of its parent wurtzite"], "other_endings": [], "bonding": "shortest distance across 1.92 Å (N–Al, the film's atom first); contacts within 1.17 times their covalent radii and 0.7 Å of both atoms' shortest: N–Al 4.9 per nm² at 1.92–1.95 Å, Ga–N 3.2 per nm² at 2.07–2.12 Å, In–N 1.6 per nm² at 2.32 Å, Ga–Al 3.2 per nm² at 2.48–2.81 Å, In–Al 1.6 per nm² at 2.77 Å", "structure": {"cell_A": [[3.102, 4.972, 0.0], [-9.305, 4.972, 0.0], [0.0, 0.0, 53.76]], "symbols": "Al N Al N Al N Al N Al N Al N Al N Al N Al N Al N Al N Al N Al N Al N Al N Al N Al N Al N Al N Al N Al N Al N Al N Al N Al N Al N Al N Al N Al N Al N Al N Al N Al N Al N Al N Al N Al N Al N Al N Al N Al N Al N Al N Al N Al N Al N Al N Al N Al N Al N Al N Al N Al N Al N Al N Al N In Ga Ga Ga N N N N In Ga Ga Ga N N N N In Ga Ga Ga N N N N In Ga Ga Ga N N N N In Ga Ga Ga N N N N In Ga Ga Ga N N N N In Ga Ga Ga N N N N In Ga Ga Ga N N N N In Ga Ga Ga N N N N In Ga Ga Ga N N N N In Ga Ga Ga N N N N In Ga Ga Ga N N N N In Ga Ga Ga N N N N In Ga Ga Ga N N N N", "substrate_atoms": 112, "positions_from_the_learned_potential_A": [[-6.21, 4.84, 7.06], [-3.1, 8.06, 6.87], [-4.65, 7.48, 7.63], [-4.65, 5.58, 7.7], [-7.76, 4.95, 9.54], [-4.65, 8.04, 9.51], [-6.2, 7.46, 10.39], [-6.2, 5.56, 10.39], [-6.2, 4.96, 12.19], [-3.1, 8.04, 12.19], [-4.65, 7.45, 13.08], [-4.65, 5.55, 13.08], [-7.75, 4.96, 14.87], [-4.65, 8.04, 14.87], [-6.2, 7.45, 15.77], [-6.2, 5.55, 15.77], [-6.2, 4.96, 17.56], [-3.1, 8.04, 17.56], [-4.65, 7.45, 18.45], [-4.65, 5.55, 18.45], [-7.74, 4.95, 20.21], [-4.66, 8.03, 20.26], [-6.2, 7.41, 21.16], [-6.18, 5.55, 21.07], [-6.2, 4.99, 22.85], [-3.05, 8.06, 22.89], [-4.56, 7.51, 23.91], [-4.76, 5.62, 23.9], [-3.1, 4.84, 7.06], [-3.1, 3.09, 6.87], [-4.65, 2.5, 7.63], [-1.55, 5.58, 7.7], [-4.65, 4.95, 9.54], [-4.65, 3.06, 9.51], [-3.1, 7.46, 10.39], [-3.1, 5.56, 10.39], [-3.1, 4.96, 12.19], [-3.1, 3.07, 12.19], [-1.55, 7.45, 13.08], [-1.55, 5.55, 13.08], [-4.65, 4.96, 14.87], [-4.65, 3.07, 14.87], [-3.1, 7.45, 15.77], [-3.1, 5.55, 15.77], [-3.1, 4.96, 17.56], [-3.1, 3.07, 17.56], [-1.55, 7.45, 18.45], [-1.55, 5.55, 18.45], [-4.62, 4.97, 20.25], [-4.64, 3.07, 20.23], [-3.09, 7.45, 21.13], [-3.1, 5.56, 21.22], [-3.07, 5.08, 23.12], [-3.01, 3.16, 22.87], [-4.56, 2.7, 23.74], [-1.49, 5.75, 24.0], [-6.21, 9.81, 7.06], [-6.2, 8.06, 6.87], [1.55, 2.5, 7.63], [-7.76, 5.58, 7.7], [1.55, 4.95, 9.54], [1.55, 3.06, 9.51], [-0.0, 2.49, 10.39], [-0.0, 0.59, 10.39], [-6.2, 9.94, 12.19], [-6.2, 8.04, 12.19], [-7.75, 7.45, 13.08], [-7.75, 5.55, 13.08], [1.55, 4.96, 14.87], [1.55, 3.07, 14.87], [0.0, 2.48, 15.77], [0.0, 0.58, 15.77], [-6.2, 9.94, 17.56], [-6.2, 8.04, 17.56], [-7.75, 7.45, 18.45], [-7.75, 5.55, 18.45], [1.51, 4.96, 20.23], [1.56, 3.07, 20.26], [0.01, 2.47, 21.12], [-0.02, 0.58, 21.02], [-6.24, 9.81, 22.73], [-6.25, 7.94, 23.03], [-7.85, 7.21, 23.85], [-7.82, 5.41, 23.54], [-0.0, 4.84, 7.06], [-0.0, 3.09, 6.87], [-1.55, 2.5, 7.63], [1.55, 5.58, 7.7], [-1.55, 4.95, 9.54], [-1.55, 3.06, 9.51], [-3.1, 2.49, 10.39], [-0.0, 5.56, 10.39], [-0.0, 4.96, 12.19], [-0.0, 3.07, 12.19], [-1.55, 2.48, 13.08], [1.55, 5.55, 13.08], [-1.55, 4.96, 14.87], [-1.55, 3.07, 14.87], [-3.1, 2.48, 15.77], [0.0, 5.55, 15.77], [-0.0, 4.96, 17.56], [-0.0, 3.07, 17.56], [-1.55, 2.48, 18.45], [1.55, 5.55, 18.45], [-1.56, 4.98, 20.28], [-1.54, 3.07, 20.24], [-3.1, 2.49, 21.1], [-0.02, 5.56, 21.2], [-0.01, 4.94, 23.06], [-0.02, 3.05, 22.97], [-1.57, 2.25, 23.52], [1.64, 5.44, 23.71], [-2.61, 4.44, 46.72], [0.58, 4.59, 46.44], [-7.16, 7.08, 46.47], [-4.02, 7.1, 46.38], [-0.85, 3.42, 46.68], [2.23, 3.9, 46.89], [-5.59, 6.11, 46.54], [-2.32, 6.49, 46.72], [-5.85, 9.42, 45.26], [-5.6, 4.83, 45.1], [-1.21, 6.9, 45.17], [-0.89, 2.32, 45.12], [-3.96, 8.47, 45.04], [-3.96, 3.81, 45.21], [0.59, 6.0, 45.11], [0.91, 1.51, 45.1], [-2.76, 4.38, 43.52], [0.6, 4.83, 43.45], [-7.35, 6.92, 43.46], [-3.96, 7.3, 43.45], [-0.85, 3.43, 43.48], [2.27, 3.85, 43.54], [-5.57, 6.01, 43.46], [-2.19, 6.45, 43.5], [-5.85, 9.36, 41.87], [-5.6, 4.85, 41.87], [-1.16, 6.91, 41.87], [-0.84, 2.33, 41.87], [-3.94, 8.41, 41.88], [-3.97, 3.83, 41.87], [0.62, 6.01, 41.87], [0.92, 1.47, 41.87], [-2.74, 4.39, 40.25], [0.6, 4.85, 40.25], [-7.37, 6.91, 40.25], [-3.95, 7.3, 40.25], [-0.84, 3.44, 40.25], [2.24, 3.83, 40.25], [-5.58, 6.01, 40.25], [-2.18, 6.44, 40.25], [-5.85, 9.36, 38.63], [-5.6, 4.85, 38.63], [-1.16, 6.91, 38.63], [-0.84, 2.33, 38.63], [-3.94, 8.41, 38.63], [-3.97, 3.83, 38.63], [0.62, 6.01, 38.63], [0.92, 1.47, 38.63], [-2.74, 4.39, 37.01], [0.6, 4.85, 37.01], [-7.37, 6.91, 37.01], [-3.95, 7.3, 37.01], [-0.84, 3.44, 37.01], [2.24, 3.83, 37.01], [-5.58, 6.01, 37.01], [-2.18, 6.44, 37.01], [-5.85, 9.36, 35.39], [-5.6, 4.85, 35.39], [-1.16, 6.91, 35.39], [-0.84, 2.33, 35.39], [-3.94, 8.41, 35.39], [-3.97, 3.83, 35.39], [0.62, 6.01, 35.39], [0.92, 1.47, 35.39], [-2.74, 4.39, 33.77], [0.6, 4.85, 33.77], [-7.37, 6.91, 33.77], [-3.95, 7.3, 33.77], [-0.84, 3.44, 33.77], [2.24, 3.83, 33.77], [-5.58, 6.01, 33.77], [-2.18, 6.44, 33.77], [-5.85, 9.36, 32.15], [-5.6, 4.85, 32.15], [-1.16, 6.91, 32.15], [-0.84, 2.33, 32.15], [-3.94, 8.41, 32.15], [-3.97, 3.83, 32.15], [0.62, 6.01, 32.15], [0.92, 1.47, 32.15], [-2.74, 4.39, 30.53], [0.6, 4.85, 30.53], [-7.37, 6.91, 30.53], [-3.95, 7.3, 30.53], [-0.84, 3.44, 30.53], [2.24, 3.83, 30.53], [-5.58, 6.01, 30.53], [-2.18, 6.44, 30.53], [-5.8, 9.4, 28.9], [-5.61, 4.81, 28.89], [-1.21, 6.86, 28.9], [-0.86, 2.36, 28.99], [-3.94, 8.37, 28.88], [-3.98, 3.78, 28.86], [0.64, 6.06, 29.03], [0.94, 1.54, 28.86], [-2.93, 4.2, 27.06], [0.73, 4.91, 27.44], [-7.27, 7.04, 27.26], [-4.01, 7.28, 27.21], [-0.83, 3.71, 27.52], [2.37, 3.97, 27.17], [-5.62, 5.94, 27.2], [-2.34, 6.26, 27.34], [-5.82, 9.74, 25.46], [-5.62, 4.7, 25.62], [-1.13, 6.5, 25.88], [-0.81, 2.37, 26.24], [-4.14, 8.37, 25.61], [-4.25, 3.41, 25.49], [-2.38, 1.44, 26.25], [0.9, 1.93, 25.69]], "relaxed_positions_A": [[-6.21, 4.84, 7.06], [-3.1, 8.06, 6.87], [-4.65, 7.48, 7.63], [-4.65, 5.58, 7.7], [-7.76, 4.95, 9.54], [-4.65, 8.04, 9.51], [-6.2, 7.46, 10.39], [-6.2, 5.56, 10.39], [-6.2, 4.96, 12.19], [-3.1, 8.04, 12.19], [-4.65, 7.45, 13.08], [-4.65, 5.55, 13.08], [-7.75, 4.96, 14.87], [-4.65, 8.04, 14.87], [-6.2, 7.45, 15.77], [-6.2, 5.55, 15.77], [-6.2, 4.96, 17.56], [-3.1, 8.04, 17.56], [-4.65, 7.45, 18.45], [-4.65, 5.55, 18.45], [-7.75, 4.95, 20.22], [-4.66, 8.03, 20.26], [-6.2, 7.41, 21.17], [-6.19, 5.55, 21.07], [-6.21, 4.99, 22.85], [-3.05, 8.06, 22.9], [-4.57, 7.51, 23.92], [-4.76, 5.62, 23.91], [-3.1, 4.84, 7.06], [-3.1, 3.09, 6.87], [-4.65, 2.5, 7.63], [-1.55, 5.58, 7.7], [-4.65, 4.95, 9.54], [-4.65, 3.06, 9.51], [-3.1, 7.46, 10.39], [-3.1, 5.56, 10.39], [-3.1, 4.96, 12.19], [-3.1, 3.07, 12.19], [-1.55, 7.45, 13.08], [-1.55, 5.55, 13.08], [-4.65, 4.96, 14.87], [-4.65, 3.07, 14.87], [-3.1, 7.45, 15.77], [-3.1, 5.55, 15.77], [-3.1, 4.96, 17.56], [-3.1, 3.07, 17.56], [-1.55, 7.45, 18.45], [-1.55, 5.55, 18.45], [-4.62, 4.97, 20.25], [-4.65, 3.07, 20.23], [-3.1, 7.45, 21.14], [-3.1, 5.56, 21.22], [-3.08, 5.08, 23.13], [-3.01, 3.16, 22.88], [-4.56, 2.69, 23.75], [-1.5, 5.75, 24.01], [-6.21, 9.81, 7.06], [-6.2, 8.06, 6.87], [1.55, 2.5, 7.63], [-7.76, 5.58, 7.7], [1.55, 4.95, 9.54], [1.55, 3.06, 9.51], [-0.0, 2.49, 10.39], [-0.0, 0.59, 10.39], [-6.2, 9.94, 12.19], [-6.2, 8.04, 12.19], [-7.75, 7.45, 13.08], [-7.75, 5.55, 13.08], [1.55, 4.96, 14.87], [1.55, 3.07, 14.87], [0.0, 2.48, 15.77], [0.0, 0.58, 15.77], [-6.2, 9.94, 17.56], [-6.2, 8.04, 17.56], [-7.75, 7.45, 18.45], [-7.75, 5.55, 18.45], [1.51, 4.96, 20.24], [1.55, 3.06, 20.26], [0.0, 2.47, 21.13], [-0.02, 0.58, 21.03], [-6.25, 9.82, 22.74], [-6.25, 7.94, 23.03], [-7.85, 7.21, 23.86], [-7.83, 5.41, 23.54], [-0.0, 4.84, 7.06], [-0.0, 3.09, 6.87], [-1.55, 2.5, 7.63], [1.55, 5.58, 7.7], [-1.55, 4.95, 9.54], [-1.55, 3.06, 9.51], [-3.1, 2.49, 10.39], [-0.0, 5.56, 10.39], [0.0, 4.96, 12.19], [0.0, 3.07, 12.19], [-1.55, 2.48, 13.08], [1.55, 5.55, 13.08], [-1.55, 4.96, 14.87], [-1.55, 3.07, 14.87], [-3.1, 2.48, 15.77], [0.0, 5.55, 15.77], [0.0, 4.96, 17.56], [0.0, 3.07, 17.56], [-1.55, 2.48, 18.45], [1.55, 5.55, 18.45], [-1.56, 4.98, 20.28], [-1.54, 3.07, 20.24], [-3.1, 2.49, 21.11], [-0.02, 5.56, 21.2], [-0.02, 4.94, 23.07], [-0.03, 3.05, 22.98], [-1.58, 2.26, 23.57], [1.64, 5.44, 23.72], [-2.61, 4.44, 46.73], [0.59, 4.59, 46.45], [-7.16, 7.08, 46.48], [-4.01, 7.1, 46.39], [-0.85, 3.42, 46.69], [2.24, 3.9, 46.91], [-5.59, 6.11, 46.55], [-2.31, 6.49, 46.74], [-5.84, 9.42, 45.27], [-5.6, 4.83, 45.11], [-1.2, 6.89, 45.18], [-0.88, 2.31, 45.13], [-3.95, 8.47, 45.05], [-3.95, 3.81, 45.22], [0.59, 6.0, 45.12], [0.92, 1.51, 45.12], [-2.75, 4.38, 43.53], [0.6, 4.83, 43.47], [-7.35, 6.92, 43.48], [-3.96, 7.3, 43.46], [-0.84, 3.43, 43.49], [2.27, 3.85, 43.56], [-5.57, 6.0, 43.47], [-2.19, 6.45, 43.51], [-5.84, 9.36, 41.89], [-5.6, 4.85, 41.89], [-1.16, 6.91, 41.89], [-0.84, 2.33, 41.89], [-3.93, 8.41, 41.89], [-3.96, 3.83, 41.89], [0.62, 6.01, 41.89], [0.92, 1.47, 41.89], [-2.74, 4.39, 40.26], [0.61, 4.85, 40.26], [-7.36, 6.91, 40.26], [-3.94, 7.3, 40.27], [-0.83, 3.44, 40.27], [2.24, 3.83, 40.26], [-5.58, 6.01, 40.27], [-2.18, 6.44, 40.26], [-5.84, 9.36, 38.64], [-5.6, 4.85, 38.64], [-1.16, 6.91, 38.64], [-0.84, 2.33, 38.65], [-3.93, 8.41, 38.65], [-3.96, 3.83, 38.64], [0.62, 6.01, 38.64], [0.92, 1.47, 38.64], [-2.74, 4.39, 37.02], [0.61, 4.85, 37.02], [-7.36, 6.91, 37.02], [-3.94, 7.3, 37.02], [-0.83, 3.44, 37.02], [2.24, 3.83, 37.02], [-5.58, 6.01, 37.02], [-2.18, 6.44, 37.02], [-5.84, 9.36, 35.4], [-5.6, 4.85, 35.4], [-1.16, 6.91, 35.4], [-0.84, 2.33, 35.4], [-3.93, 8.41, 35.4], [-3.96, 3.83, 35.4], [0.62, 6.01, 35.4], [0.92, 1.47, 35.4], [-2.74, 4.39, 33.78], [0.61, 4.85, 33.78], [-7.36, 6.91, 33.78], [-3.94, 7.3, 33.78], [-0.83, 3.44, 33.78], [2.24, 3.83, 33.78], [-5.58, 6.01, 33.78], [-2.18, 6.44, 33.78], [-5.84, 9.36, 32.16], [-5.6, 4.85, 32.16], [-1.16, 6.91, 32.16], [-0.84, 2.33, 32.16], [-3.93, 8.41, 32.16], [-3.96, 3.83, 32.16], [0.62, 6.01, 32.16], [0.92, 1.47, 32.16], [-2.74, 4.39, 30.54], [0.61, 4.85, 30.54], [-7.36, 6.91, 30.54], [-3.94, 7.3, 30.54], [-0.83, 3.44, 30.54], [2.24, 3.83, 30.54], [-5.58, 6.01, 30.54], [-2.18, 6.44, 30.54], [-5.79, 9.41, 28.91], [-5.6, 4.81, 28.9], [-1.21, 6.85, 28.92], [-0.86, 2.36, 29.0], [-3.94, 8.37, 28.89], [-3.98, 3.78, 28.87], [0.65, 6.06, 29.05], [0.95, 1.55, 28.87], [-2.93, 4.18, 27.07], [0.73, 4.92, 27.46], [-7.25, 7.04, 27.28], [-4.0, 7.27, 27.22], [-0.82, 3.71, 27.53], [2.38, 3.97, 27.18], [-5.61, 5.94, 27.22], [-2.34, 6.25, 27.36], [-5.82, 9.73, 25.48], [-5.62, 4.7, 25.62], [-1.13, 6.5, 25.91], [-0.77, 2.37, 26.25], [-4.14, 8.37, 25.62], [-4.25, 3.41, 25.5], [-2.37, 1.47, 26.27], [0.93, 1.91, 25.71]], "largest_force_eV_per_A": 0.049}, "run_times": ["structure search with the learned potential PET-MAD and D3 (224 atoms): 417 s on 16 vCPUs (Intel Xeon).", "r²SCAN+rVV10 potentials and edges of a bulk crystal in our DFT code, 2 runs (4 to 8 atoms): 4 to 13 s each on 16 vCPUs (AMD EPYC).", "HSE06 band edges of a bulk crystal in our DFT code, 2 runs (4 to 8 atoms): 8 to 9 s each on 16 vCPUs (Intel Xeon).", "r²SCAN+rVV10 relaxation of a slab in our DFT code, 3 runs (112 to 224 atoms): 116 to 419 s each on 16 vCPUs (AMD EPYC).", "r²SCAN+rVV10 single point of a slab in our DFT code, 3 runs (112 to 224 atoms): 32 to 167 s each on 16 vCPUs (AMD EPYC)."]}